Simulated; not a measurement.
{"formula": "Ba5Sb3F", "space_group": "I4/mcm", "property": "orbital make-up of the electronic states", "method": {"name": "r²SCAN+rVV10, with Löwdin's projections of the states", "program": "our DFT code", "known_error": "In our tests on 61 crystals, our DFT code and VASP agreed within 0.05 eV on a centre and 1 point on a share nine times in ten, but another choice of orbitals often changes a share by 10 to 60% of itself, and typically moves a centre by 0.1 eV, or by 0.3 for an early metal's d and 0.7 for a metal's p."}, "notes": ["Our DFT code projects the states on free atoms' orbitals, made orthogonal by Löwdin's method, and our own script averages over energy, so counts and shares are approximate.", "A shell's centre is the mean energy of the middle 80% of its filled states, over all its element's atoms, and its marks are the means around their 10% and 90% points. Its count includes its share of the bonds, so a formally empty shell has one too.", "What a shell has below the lowest energy that is counted, as in the 2s bands of N, O and F, is left out, so its count can be short.", "Energies are from the valence-band top, and states are counted down to −12 eV, or −17 for Ba 5p and Sb 5s. A shell may have gaps between its marks, so its centre is a mean and needn't be a level. Weight in a distant band can pull a mark far out, and the centre too.", "The shares of the highest filled and the lowest empty state are means over any states that are degenerate with them. Those within 0.3 eV can differ, since a flatter band nearby can outweigh that state.", "The rest of the states lies in shells that aren't named, such as most elements' outer s, or in no orbital, as between the atoms. Most metals' empty p shells aren't projected on, so their neighbours' counts and shares take in part of that weight.", "The empty d shell of Ba is projected on for the shares, and not for the counts.", "The d shell of Ba is wide enough to take in part of the neighbours' states, so its weight in the filled states can be too high.", "These states are calculated without spin–orbit coupling, which would split Ba 5p and Sb 5p.", "The remaining notes are on the crystal's structure and ground state.", "Without spin–orbit coupling, a narrow gap in r²SCAN+rVV10 of a compound of Sb, Te, Hg or Tl can be too wide as well as too narrow.", "With spin–orbit coupling a gap in r²SCAN+rVV10 is usually too narrow, so it needn't be nearer the real one than the gap without."], "values": {"filled_shells": {"Ba 5p": {"electrons_per_atom": 6.0, "centre_eV": -13.77, "lower_mark_eV": -14.1, "upper_mark_eV": -13.5}, "Sb 5s": {"electrons_per_atom": 1.8, "centre_eV": -8.01, "lower_mark_eV": -8.2, "upper_mark_eV": -7.8}, "Sb 5p": {"electrons_per_atom": 4.8, "centre_eV": -1.2, "lower_mark_eV": -1.9, "upper_mark_eV": -0.5}, "F 2p": {"electrons_per_atom": 5.6, "centre_eV": -6.68, "lower_mark_eV": -6.7, "upper_mark_eV": -6.6}}, "shares_within_0.3_eV_of_the_valence_band_top_percent": {"Sb 5p": 65, "Ba 5d": 28, "F 2p": 1, "the rest": 5}, "shares_within_0.3_eV_of_the_conduction_band_bottom_percent": {"Ba 5d": 87, "Sb 5p": 4, "F 2p": 1, "the rest": 8}, "shares_of_the_highest_filled_state_percent": {"Sb 5p": 73, "Ba 5d": 21, "F 2p": 2, "the rest": 4}, "shares_of_the_lowest_empty_state_percent": {"Ba 5d": 90, "Sb 5p": 2, "the rest": 7}}, "structure": {"cell": {"a": 9.401, "c": 15.391}, "sites": [["Ba", "4c", 0, 0, 0], ["Ba", "16l", 0.1532, 0.6532, 0.1426], ["Sb", "4a", 0, 0, 0.25], ["Sb", "8h", 0.3488, 0.8488, 0], ["F", "4b", 0, 0.5, 0.25]], "relaxed_in": "r²SCAN+rVV10", "starting_structure": "a guess, made by putting other elements into another crystal's structure, and relaxing or resizing it with learned potentials"}, "ground_state": {"method": "r²SCAN+rVV10", "program": "our DFT code", "energy_above_hull_meV_per_atom": 0, "magnetic_order": "none"}, "notes_on_the_results": {"notes": ["The highest energy at which Ba 5p holds most of the states is −13.44 eV, and the next band begins 5.00 eV above that."]}, "run_times": {"this_property": ["Our DFT code, r²SCAN+rVV10 single point with density of states, 2 runs (18 atoms, 4×4×4 k-mesh, 8×8×8 k-mesh for the density of states): 56 to 59 s each on 16 vCPUs (AMD EPYC).", "Of these, the runs added for the analysis of the shells (methods run: r²SCAN+rVV10) used 15 vCPU-minutes.", "Of these, the runs added for the analysis of the band edges (methods run: r²SCAN+rVV10) used 16 vCPU-minutes.", "A calculation may also rest on runs that weren't added for it."]}}